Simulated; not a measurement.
{"material": "Pmmn Ag₃Sn(001) on C2/c Bi₂Ti₄O₁₁(100)", "family": "metals on semiconductors and insulators", "design": {"substrate": "Bi2Ti4O11", "film": "Ag3Sn", "fit": 1}, "method": "One abrupt interface between two stoichiometric slabs in vacuum, at 0 K, with the film strained to the substrate. Indices are on the axes of each space group's standard setting. Each crystal was relaxed beforehand in r²SCAN+rVV10 in VASP. The learned potential PET-MAD ranked its faces and endings, and with D3 chose the arrangement, and but for magnetic metals and some other magnets set the film's thinning and inner displacements and each slab's far face, which DFT holds as they are. r²SCAN+rVV10 in our DFT code (PAW, 480 eV, dipole correction) relaxed up to 6 Å on each side of the interface, and the same atoms of each slab alone, for up to three pairs of endings. The values are those of the pair with the highest work of separation less the cost of its two cuts, which is the potential's less what the bare slabs gain in DFT. Band edges are those of the unstrained bulk crystals in HSE06, plus any spin–orbit shift from r²SCAN in VASP, lined up by the atoms' potentials in each slab's middle, and followed to the interface along any field there.", "check_against_measurements": {"summary": "The barriers were compared with published measurements on 249 pairs, whatever face was measured and with a pair's two barriers related by its measured gap, and were 0.45 eV off for electrons and 0.53 for holes (root mean square), with the largest misses on wide gaps. Their differences between two substrates under one metal beat predicting none, though for electrons only narrowly without the gaps of over 5 eV, but those between two metals on one substrate didn't: they were 0.44 eV off against 0.38, though 70% of those measured at 0.2 eV or more had the right sign. The works were compared with those of 62 pairs, mostly from liquid drops on ceramics or glass and then raised by 28% (the median by which the solid metals' calculated surface energies exceed their liquids' measured surface tensions), and were 0.76 J/m² too high on average, most of all on nitrides, SiC and diamond, and their differences were worse than predicting none (1.04 against 0.54 J/m²). The dipole is unchecked. Where two metals' barriers were calculated to differ by 0.65 eV or more, the measured difference was typically a third of that, so a ranking of metals is the calculation's, and may not hold in real contacts. The 25 electron barriers that were calculated at 0.6 eV or less, with 1.5 eV or more for holes, were 0.5 eV too low on average. About a fifth of the library was added after this comparison: most of its magnets, ordered alloys and semimetals, every crystal of over 24 atoms, and those with Pr, Nd or a noble gas. Eleven electron barriers with those metals, seven of them Cr's, were then 0.77 eV off, or 0.43 without Cr on BN, which was 2.2 eV too low. Three more were stopped unfinished.", "properties": {"electron barrier": {"bar": "missed, with an error in a change of substrate of 0.63 eV, against a bar of 0.40 and 1.31 for predicting no change", "least_change_taken_as_resolved": "0.65 eV"}, "hole barrier": {"bar": "missed, with an error in a change of substrate of 0.80 eV, against a bar of 0.40 and 1.71 for predicting no change", "least_change_taken_as_resolved": "0.8 eV"}}, "failed": {"a barrier's change between two metals on one substrate": "an error of 0.44 eV, against a bar of 0.40 and 0.38 for predicting no change", "work of separation": "an error in a change of 1.04 J/m², against a bar of 0.45 and 0.54 for predicting no change"}}, "known_limit": "Against measurements of liquid metals on crystals with a gap, this method's works of separation did worse than predicting no change. They are those of ideal, clean faces, and can be many times the measured ones, above all on diamond, SiC and nitrides. Our DFT code often warns that a k-mesh, which is shifted off Γ, lacks the crystal's symmetry. For 107 bulk crystals with that warning, the HSE06 gaps were within 0.1 eV of VASP's. Its effect on the slabs is untested.", "warnings": ["Only those faces of Bi₂Ti₄O₁₁ that have small cells were tried, so it may have one of lower energy.", "Nothing tests how far the two crystals would react in time, or whether this interface could be grown. Other faces, endings or oxygen contents can give very different values."], "caution": "Some of these results are doubtful; see the notes after them.", "substrate": {"formula": "Bi2Ti4O11", "space_group": "C2/c", "lattice_lengths_A": [14.6, 3.801, 14.941], "face": "(100)", "cells_in_the_ending": 1, "outer_planes_before_relaxing": "BiO, O at 0.8 Å, O at 1.3 Å, BiO at 2.1 Å (the cut goes through a plane of Bi₂O₂, and leaves it partly filled, with BiO)", "on_the_relaxed_bare_face": "each element's outermost atom lies at a depth of 0.0 Å for O, 0.1 Å for Bi and 2.4 Å for Ti", "hse06_gap_eV": 3.56, "r2scan_rvv10_gap_without_spin_orbit_coupling_eV": 2.52, "spin_orbit_coupling_included": true, "bare_ionisation_energy_eV": 7.04, "bare_electron_affinity_eV": 3.48}, "film": {"formula": "Ag3Sn", "space_group": "Pmmn", "lattice_lengths_A": [4.764, 6.022, 5.165], "face": "(001)", "cells_in_the_ending": 1, "outer_planes_before_relaxing": "AgSn, Ag₂ at 0.9 Å, Ag₂ at 2.6 Å", "on_the_relaxed_bare_face": "each element's outermost atom lies at a depth of 0.0 Å for Sn and 0.2 Å for Ag", "note": "The lattice lengths are the unstrained crystal's, and the bare levels the strained film's.", "bare_work_function_eV": 4.36}, "fit": "4 cells of Ag₃Sn(001) on 2 of Bi₂Ti₄O₁₁(100), with [1-10] along [010], in 113.6 Å² and 300 atoms; the film is strained by +0.6% and −1.6% in the plane and +0.8% along its normal", "values": {"electron_barrier_eV": 0.49, "hole_barrier_eV": 3.06, "work_of_separation_J_per_m2": 0.34, "shortest_distance_across_A": 2.17, "interface_dipole_eV": 0.38}, "standard_errors": {"electron_barrier_eV": 0.2, "hole_barrier_eV": 0.2, "interface_dipole_eV": 0.2}, "definitions": {"electron_barrier_eV": "The substrate's conduction edge less the Fermi level.", "hole_barrier_eV": "The Fermi level less the substrate's valence edge.", "work_of_separation_J_per_m2": "The energy to part the interface into two relaxed slabs, with the film still strained.", "shortest_distance_across_A": "The shortest distance between an atom of the substrate and one of the film.", "interface_dipole_eV": "How far joining raises the film's levels against the substrate's, from where a common vacuum level puts them.", "standard_errors": "Rough allowances for tied endings, a field in a slab, charge in r²SCAN's bands or a semimetal's gap on the k-mesh. They aren't statistical, and leave out the method's own error."}, "search": ["the learned potential PET-MAD, with D3's dispersion, relaxed 32 placings, and has a work of separation of 0.44 J/m² for this one", "Bi₂Ti₄O₁₁ ends, before relaxing and in one cell of its face, in BiO, O at 0.8 Å, O at 1.3 Å, BiO at 2.1 Å (the cut goes through a plane of Bi₂O₂, and leaves it partly filled, with BiO)", "Ag₃Sn ends, before relaxing and in one cell of its face, in AgSn, Ag₂ at 0.9 Å, Ag₂ at 2.6 Å"], "other_endings": [], "bonding": "shortest distance across 2.17 Å (Sn–O, the film's atom first); contacts within 1.17 times their covalent radii and 0.7 Å of both atoms' shortest: Sn–O 1.8 per nm² at 2.17 Å, Ag–Bi 2.6 per nm² at 2.81–3.42 Å, Sn–Bi 0.9 per nm² at 3.21 Å", "structure": {"cell_A": [[-7.603, 0.0, 0.0], [-3.801, -14.941, 0.0], [0.0, 0.0, 53.76]], "symbols": "Bi O O O O Bi Ti Ti O O O O Ti Ti O O O O O O Ti Ti O O O O Ti Ti Bi Bi O O O O O O O O Bi Bi Ti Ti O O O O Ti Ti O O O O O O Ti Ti O O O O Ti Ti Bi Bi O O O O O O O O Bi Bi Ti Ti O O O O Ti Ti O O O O O O Ti Ti O O O O Ti Ti Bi O O O O Bi Bi O O O O Bi Ti Ti O O O O Ti Ti O O O O O O Ti Ti O O O O Ti Ti Bi Bi O O O O O O O O Bi Bi Ti Ti O O O O Ti Ti O O O O O O Ti Ti O O O O Ti Ti Bi Bi O O O O O O O O Bi Bi Ti Ti O O O O Ti Ti O O O O O O Ti Ti O O O O Ti Ti Bi O O O O Bi Sn Ag Ag Ag Ag Ag Ag Sn Sn Ag Ag Ag Ag Ag Ag Sn Sn Ag Ag Ag Ag Ag Ag Sn Sn Ag Ag Ag Ag Ag Ag Sn Sn Ag Ag Ag Ag Ag Ag Sn Sn Ag Ag Ag Ag Ag Ag Sn Sn Ag Ag Ag Ag Ag Ag Sn Sn Ag Ag Ag Ag Ag Ag Sn Sn Ag Ag Ag Ag Ag Ag Sn Sn Ag Ag Ag Ag Ag Ag Sn Sn Ag Ag Ag Ag Ag Ag Sn Sn Ag Ag Ag Ag Ag Ag Sn", "substrate_atoms": 204, "positions_from_the_learned_potential_A": [[-5.07, -1.43, 7.25], [-6.71, -2.85, 7.13], [-10.41, -14.91, 7.93], [-4.71, -5.37, 8.35], [-4.79, -2.4, 9.11], [-6.9, -3.91, 8.95], [-4.78, -6.7, 9.62], [-6.66, -14.45, 9.69], [-4.75, -14.66, 9.85], [-6.66, -7.19, 9.54], [-4.76, -8.61, 10.44], [-6.65, -1.14, 10.68], [-4.76, -1.34, 11.01], [-6.66, -8.72, 10.96], [-4.76, -5.65, 11.04], [-6.64, -12.89, 10.7], [-4.67, -3.03, 11.74], [-6.69, -10.38, 11.72], [-6.66, -7.78, 12.45], [-4.75, -0.46, 12.57], [-6.65, -12.13, 12.32], [-4.76, -4.63, 12.57], [-6.65, -4.82, 12.91], [-4.76, -12.38, 12.75], [-6.67, -13.75, 13.75], [-4.74, -6.28, 13.75], [-6.62, -6.55, 13.86], [-4.78, -14.02, 13.86], [-6.91, -2.04, 14.32], [-4.5, -9.51, 14.32], [-6.62, -10.97, 14.41], [-4.78, -3.5, 14.41], [-6.7, -8.12, 15.09], [-4.7, -0.65, 15.09], [-6.6, -5.64, 15.66], [-4.8, -13.11, 15.66], [-6.68, -2.79, 16.34], [-4.72, -10.26, 16.34], [-6.4, -11.72, 16.43], [-5.01, -4.25, 16.43], [-6.68, -7.21, 16.88], [-4.72, -14.68, 16.88], [-6.64, -0.01, 16.99], [-4.76, -7.48, 16.99], [-6.66, -8.95, 17.86], [-4.74, -1.48, 17.86], [-6.65, -1.67, 18.23], [-4.75, -9.14, 18.23], [-6.65, -5.92, 18.24], [-4.75, -13.39, 18.24], [-6.56, -3.34, 19.02], [-4.84, -10.81, 19.02], [-4.75, -8.23, 19.79], [-6.65, -0.76, 19.79], [-4.75, -12.48, 19.81], [-6.65, -5.01, 19.81], [-4.74, -5.21, 20.17], [-6.66, -12.68, 20.17], [-4.76, -14.15, 21.04], [-6.64, -6.68, 21.04], [-4.72, -6.95, 21.15], [-6.68, -14.42, 21.15], [-5.01, -2.43, 21.61], [-6.4, -9.9, 21.61], [-4.72, -11.36, 21.7], [-6.68, -3.89, 21.7], [-4.8, -8.51, 22.38], [-6.6, -1.04, 22.38], [-4.7, -6.03, 22.95], [-6.7, -13.51, 22.95], [-4.78, -3.19, 23.63], [-6.62, -10.66, 23.63], [-4.5, -12.11, 23.72], [-6.91, -4.64, 23.72], [-4.78, -7.6, 24.17], [-6.62, -0.13, 24.17], [-4.75, -0.43, 24.37], [-6.67, -7.86, 24.28], [-4.76, -9.31, 25.17], [-6.66, -1.84, 25.25], [-4.75, -2.09, 25.62], [-6.65, -9.51, 25.43], [-4.77, -6.41, 25.62], [-6.73, -13.77, 25.52], [-4.74, -3.81, 26.32], [-6.76, -11.16, 26.17], [-6.69, -8.59, 27.08], [-4.67, -1.3, 27.27], [-6.62, -12.78, 26.99], [-4.79, -5.46, 27.1], [-6.68, -5.58, 27.62], [-4.73, -13.06, 27.24], [-6.6, -14.33, 28.34], [-4.8, -6.98, 28.55], [-6.65, -7.48, 28.45], [-4.69, -14.73, 28.18], [-4.59, -10.3, 29.17], [-6.5, -11.59, 28.76], [-6.74, -8.83, 29.76], [-4.57, -14.35, 30.03], [-4.88, -11.4, 30.95], [-6.42, -13.05, 30.56], [-1.27, -1.43, 7.25], [-2.9, -2.85, 7.13], [-6.61, -14.91, 7.93], [-8.51, -5.37, 8.35], [-0.99, -2.4, 9.11], [-3.1, -3.91, 8.95], [-8.58, -6.7, 9.62], [-10.46, -14.45, 9.69], [-8.55, -14.66, 9.85], [-2.86, -7.19, 9.54], [-8.56, -8.61, 10.44], [-2.85, -1.14, 10.68], [-0.96, -1.34, 11.01], [-2.85, -8.72, 10.96], [-8.56, -5.65, 11.04], [-10.45, -12.89, 10.7], [-0.87, -3.03, 11.74], [-2.89, -10.38, 11.72], [-2.86, -7.78, 12.45], [-0.95, -0.46, 12.57], [-10.45, -12.13, 12.32], [-8.56, -4.63, 12.57], [-2.85, -4.82, 12.91], [-8.56, -12.38, 12.75], [-10.47, -13.75, 13.75], [-8.54, -6.28, 13.75], [-2.82, -6.55, 13.86], [-8.58, -14.02, 13.86], [-3.11, -2.04, 14.32], [-8.3, -9.51, 14.32], [-2.82, -10.97, 14.41], [-0.98, -3.5, 14.41], [-2.9, -8.12, 15.09], [-0.9, -0.65, 15.09], [-2.8, -5.64, 15.66], [-8.6, -13.11, 15.66], [-2.88, -2.79, 16.34], [-8.52, -10.26, 16.34], [-10.2, -11.72, 16.43], [-1.21, -4.25, 16.43], [-2.88, -7.21, 16.88], [-8.52, -14.68, 16.88], [-2.84, -0.01, 16.99], [-8.57, -7.48, 16.99], [-2.86, -8.95, 17.86], [-0.94, -1.48, 17.86], [-2.85, -1.67, 18.23], [-8.55, -9.14, 18.23], [-2.85, -5.92, 18.24], [-8.56, -13.39, 18.24], [-2.76, -3.34, 19.02], [-8.64, -10.81, 19.02], [-8.56, -8.23, 19.79], [-2.85, -0.76, 19.79], [-8.55, -12.48, 19.81], [-2.85, -5.01, 19.81], [-8.54, -5.21, 20.17], [-10.46, -12.68, 20.17], [-8.57, -14.15, 21.04], [-2.84, -6.68, 21.04], [-8.52, -6.95, 21.15], [-10.48, -14.42, 21.15], [-1.21, -2.43, 21.61], [-2.6, -9.9, 21.61], [-8.52, -11.36, 21.7], [-2.88, -3.89, 21.7], [-8.6, -8.51, 22.38], [-2.8, -1.04, 22.38], [-8.51, -6.03, 22.95], [-10.5, -13.51, 22.95], [-0.98, -3.19, 23.63], [-2.82, -10.66, 23.63], [-8.3, -12.11, 23.72], [-3.11, -4.64, 23.72], [-8.58, -7.6, 24.17], [-2.82, -0.13, 24.17], [-0.94, -0.38, 24.4], [-2.87, -7.84, 24.31], [-8.57, -9.31, 25.16], [-2.85, -1.87, 25.2], [-0.97, -2.11, 25.61], [-2.85, -9.49, 25.5], [-8.56, -6.41, 25.63], [-10.36, -13.68, 25.45], [-8.55, -3.82, 26.32], [-2.9, -11.11, 26.27], [-2.85, -8.6, 27.19], [-1.0, -1.32, 27.27], [-10.4, -12.79, 26.99], [-8.56, -5.47, 27.1], [-2.87, -5.6, 27.65], [-8.52, -12.96, 27.44], [-10.41, -14.45, 28.11], [-8.56, -6.98, 28.57], [-2.85, -7.41, 28.5], [-8.51, -14.73, 28.25], [-8.23, -10.28, 29.03], [-10.52, -11.76, 28.9], [-2.98, -8.49, 30.06], [-8.65, -14.49, 30.06], [-8.37, -11.52, 30.78], [-10.32, -13.15, 30.56], [-5.26, -0.36, 46.63], [-7.64, -2.23, 46.4], [-4.04, -14.35, 45.74], [-2.68, -1.32, 45.74], [-6.43, -1.28, 43.99], [-1.24, -3.18, 43.99], [-10.49, -13.44, 43.18], [-1.46, -0.37, 43.12], [-5.26, -0.37, 41.4], [-7.64, -2.24, 41.37], [-4.07, -14.37, 40.52], [-2.65, -1.3, 40.52], [-6.45, -1.3, 38.82], [-1.22, -3.17, 38.82], [-10.49, -13.44, 37.97], [-1.46, -0.37, 37.94], [-5.3, -0.39, 36.18], [-7.67, -2.32, 36.14], [-4.19, -14.48, 35.48], [-2.7, -1.36, 35.4], [-6.48, -1.35, 33.59], [-1.21, -3.23, 33.54], [-10.54, -13.42, 33.32], [-1.48, -0.45, 32.85], [-2.41, -4.1, 46.63], [-4.79, -5.97, 46.4], [-4.99, -3.15, 45.74], [-7.43, -5.05, 45.74], [-3.58, -5.02, 43.99], [-6.0, -6.92, 43.99], [-3.84, -2.23, 43.18], [-6.21, -4.1, 43.12], [-2.41, -4.1, 41.4], [-4.79, -5.97, 41.37], [-5.02, -3.17, 40.52], [-7.4, -5.04, 40.52], [-3.6, -5.04, 38.82], [-5.97, -6.9, 38.82], [-3.84, -2.24, 37.97], [-6.21, -4.1, 37.94], [-2.43, -4.16, 36.16], [-4.78, -5.98, 36.08], [-5.06, -3.24, 35.31], [-7.37, -5.07, 35.23], [-3.59, -5.15, 33.43], [-5.84, -6.94, 33.38], [-3.85, -2.26, 32.91], [-6.18, -4.12, 32.64], [-7.17, -7.83, 46.63], [-9.54, -9.7, 46.4], [-2.14, -6.88, 45.74], [-4.58, -8.79, 45.74], [-8.33, -8.76, 43.99], [-3.15, -10.66, 43.99], [-8.59, -5.97, 43.18], [-3.36, -7.84, 43.12], [-7.16, -7.84, 41.4], [-9.54, -9.71, 41.37], [-2.17, -6.9, 40.52], [-4.55, -8.77, 40.52], [-8.35, -8.77, 38.82], [-3.12, -10.64, 38.82], [-8.59, -5.97, 37.97], [-3.36, -7.84, 37.94], [-7.14, -7.79, 36.17], [-9.51, -9.63, 36.18], [-2.17, -6.9, 35.3], [-4.53, -8.71, 35.27], [-8.33, -8.68, 33.54], [-3.12, -10.51, 33.63], [-8.56, -5.99, 32.75], [-3.2, -7.96, 32.16], [-4.31, -11.57, 46.63], [-6.69, -13.44, 46.4], [-6.89, -10.62, 45.74], [-9.33, -12.52, 45.74], [-5.48, -12.49, 43.99], [-7.9, -14.39, 43.99], [-5.74, -9.7, 43.18], [-8.11, -11.57, 43.12], [-4.31, -11.57, 41.4], [-6.69, -13.44, 41.37], [-6.92, -10.64, 40.52], [-9.3, -12.51, 40.52], [-5.5, -12.51, 38.82], [-7.87, -14.37, 38.82], [-5.74, -9.71, 37.97], [-8.11, -11.57, 37.94], [-4.29, -11.54, 36.16], [-6.7, -13.43, 36.21], [-6.85, -10.53, 35.36], [-9.23, -12.42, 35.5], [-5.61, -12.53, 33.69], [-7.88, -14.35, 33.64], [-5.67, -9.71, 32.7], [-8.2, -11.39, 32.91]], "relaxed_positions_A": [[-5.07, -1.43, 7.25], [-6.71, -2.85, 7.13], [-10.41, -14.91, 7.93], [-4.71, -5.37, 8.35], [-4.79, -2.4, 9.11], [-6.9, -3.91, 8.95], [-4.78, -6.7, 9.62], [-6.66, -14.45, 9.69], [-4.75, -14.66, 9.85], [-6.66, -7.19, 9.54], [-4.76, -8.61, 10.44], [-6.65, -1.14, 10.68], [-4.76, -1.34, 11.01], [-6.66, -8.72, 10.96], [-4.76, -5.65, 11.04], [-6.64, -12.89, 10.7], [-4.67, -3.03, 11.74], [-6.69, -10.38, 11.72], [-6.66, -7.78, 12.45], [-4.75, -0.46, 12.57], [-6.65, -12.13, 12.32], [-4.76, -4.63, 12.57], [-6.65, -4.82, 12.91], [-4.76, -12.38, 12.75], [-6.67, -13.75, 13.75], [-4.74, -6.28, 13.75], [-6.62, -6.55, 13.86], [-4.78, -14.02, 13.86], [-6.91, -2.04, 14.32], [-4.5, -9.51, 14.32], [-6.62, -10.97, 14.41], [-4.78, -3.5, 14.41], [-6.7, -8.12, 15.09], [-4.7, -0.65, 15.09], [-6.6, -5.64, 15.66], [-4.8, -13.11, 15.66], [-6.68, -2.79, 16.34], [-4.72, -10.26, 16.34], [-6.4, -11.72, 16.43], [-5.01, -4.25, 16.43], [-6.68, -7.21, 16.88], [-4.72, -14.68, 16.88], [-6.64, -0.01, 16.99], [-4.76, -7.48, 16.99], [-6.66, -8.95, 17.86], [-4.74, -1.48, 17.86], [-6.65, -1.67, 18.23], [-4.75, -9.14, 18.23], [-6.65, -5.92, 18.24], [-4.75, -13.39, 18.24], [-6.56, -3.34, 19.02], [-4.84, -10.81, 19.02], [-4.75, -8.23, 19.79], [-6.65, -0.76, 19.79], [-4.75, -12.48, 19.81], [-6.65, -5.01, 19.81], [-4.74, -5.21, 20.17], [-6.66, -12.68, 20.17], [-4.76, -14.15, 21.04], [-6.64, -6.68, 21.04], [-4.72, -6.95, 21.15], [-6.68, -14.42, 21.15], [-5.01, -2.43, 21.61], [-6.4, -9.9, 21.61], [-4.72, -11.36, 21.7], [-6.68, -3.89, 21.7], [-4.8, -8.51, 22.38], [-6.6, -1.04, 22.38], [-4.7, -6.03, 22.95], [-6.7, -13.51, 22.95], [-4.78, -3.19, 23.63], [-6.62, -10.66, 23.63], [-4.5, -12.11, 23.72], [-6.91, -4.64, 23.72], [-4.78, -7.6, 24.17], [-6.62, -0.13, 24.17], [-4.74, -0.46, 24.3], [-6.67, -7.86, 24.25], [-4.76, -9.3, 25.18], [-6.66, -1.84, 25.23], [-4.75, -2.08, 25.62], [-6.66, -9.51, 25.46], [-4.77, -6.4, 25.6], [-6.78, -13.77, 25.5], [-4.73, -3.81, 26.28], [-6.82, -11.18, 26.11], [-6.69, -8.59, 27.07], [-4.69, -1.28, 27.23], [-6.61, -12.78, 27.01], [-4.79, -5.45, 27.09], [-6.68, -5.56, 27.57], [-4.72, -13.11, 27.17], [-6.6, -14.36, 28.28], [-4.82, -6.95, 28.53], [-6.67, -7.47, 28.46], [-4.71, -14.73, 28.19], [-4.62, -10.36, 29.31], [-6.4, -11.53, 28.69], [-6.82, -8.8, 29.74], [-4.58, -14.42, 30.03], [-4.86, -11.54, 31.03], [-6.39, -13.22, 30.79], [-1.27, -1.43, 7.25], [-2.9, -2.85, 7.13], [-6.61, -14.91, 7.93], [-8.51, -5.37, 8.35], [-0.99, -2.4, 9.11], [-3.1, -3.91, 8.95], [-8.58, -6.7, 9.62], [-10.46, -14.45, 9.69], [-8.55, -14.66, 9.85], [-2.86, -7.19, 9.54], [-8.56, -8.61, 10.44], [-2.85, -1.14, 10.68], [-0.96, -1.34, 11.01], [-2.85, -8.72, 10.96], [-8.56, -5.65, 11.04], [-10.45, -12.89, 10.7], [-0.87, -3.03, 11.74], [-2.89, -10.38, 11.72], [-2.86, -7.78, 12.45], [-0.95, -0.46, 12.57], [-10.45, -12.13, 12.32], [-8.56, -4.63, 12.57], [-2.85, -4.82, 12.91], [-8.56, -12.38, 12.75], [-10.47, -13.75, 13.75], [-8.54, -6.28, 13.75], [-2.82, -6.55, 13.86], [-8.58, -14.02, 13.86], [-3.11, -2.04, 14.32], [-8.3, -9.51, 14.32], [-2.82, -10.97, 14.41], [-0.98, -3.5, 14.41], [-2.9, -8.12, 15.09], [-0.9, -0.65, 15.09], [-2.8, -5.64, 15.66], [-8.6, -13.11, 15.66], [-2.88, -2.79, 16.34], [-8.52, -10.26, 16.34], [-10.2, -11.72, 16.43], [-1.21, -4.25, 16.43], [-2.88, -7.21, 16.88], [-8.52, -14.68, 16.88], [-2.84, -0.01, 16.99], [-8.57, -7.48, 16.99], [-2.86, -8.95, 17.86], [-0.94, -1.48, 17.86], [-2.85, -1.67, 18.23], [-8.55, -9.14, 18.23], [-2.85, -5.92, 18.24], [-8.56, -13.39, 18.24], [-2.76, -3.34, 19.02], [-8.64, -10.81, 19.02], [-8.56, -8.23, 19.79], [-2.85, -0.76, 19.79], [-8.55, -12.48, 19.81], [-2.85, -5.01, 19.81], [-8.54, -5.21, 20.17], [-10.46, -12.68, 20.17], [-8.57, -14.15, 21.04], [-2.84, -6.68, 21.04], [-8.52, -6.95, 21.15], [-10.48, -14.42, 21.15], [-1.21, -2.43, 21.61], [-2.6, -9.9, 21.61], [-8.52, -11.36, 21.7], [-2.88, -3.89, 21.7], [-8.6, -8.51, 22.38], [-2.8, -1.04, 22.38], [-8.51, -6.03, 22.95], [-10.5, -13.51, 22.95], [-0.98, -3.19, 23.63], [-2.82, -10.66, 23.63], [-8.3, -12.11, 23.72], [-3.11, -4.64, 23.72], [-8.58, -7.6, 24.17], [-2.82, -0.13, 24.17], [-0.94, -0.36, 24.38], [-2.87, -7.84, 24.29], [-8.58, -9.28, 25.17], [-2.84, -1.86, 25.2], [-0.96, -2.11, 25.62], [-2.86, -9.46, 25.57], [-8.57, -6.4, 25.6], [-10.3, -13.72, 25.47], [-8.55, -3.81, 26.28], [-2.9, -11.14, 26.2], [-2.87, -8.63, 27.23], [-0.97, -1.32, 27.26], [-10.39, -12.78, 27.01], [-8.57, -5.47, 27.09], [-2.88, -5.57, 27.64], [-8.51, -12.91, 27.53], [-10.41, -14.42, 28.16], [-8.56, -6.93, 28.51], [-2.87, -7.37, 28.54], [-8.49, -14.73, 28.29], [-8.19, -10.36, 29.0], [-10.61, -11.76, 28.85], [-2.93, -8.24, 30.13], [-8.61, -14.63, 30.08], [-8.4, -11.56, 30.74], [-10.31, -13.21, 30.53], [-5.26, -0.36, 46.65], [-7.64, -2.23, 46.42], [-4.04, -14.35, 45.77], [-2.68, -1.31, 45.77], [-6.43, -1.28, 44.02], [-1.24, -3.18, 44.02], [-10.49, -13.44, 43.21], [-1.46, -0.36, 43.15], [-5.26, -0.37, 41.42], [-7.64, -2.23, 41.39], [-4.07, -14.37, 40.54], [-2.65, -1.3, 40.54], [-6.45, -1.3, 38.85], [-1.22, -3.16, 38.85], [-10.49, -13.44, 37.99], [-1.46, -0.36, 37.97], [-5.31, -0.4, 36.13], [-7.66, -2.32, 36.18], [-4.21, -14.49, 35.46], [-2.69, -1.35, 35.37], [-6.5, -1.38, 33.61], [-1.21, -3.24, 33.57], [-10.53, -13.41, 33.32], [-1.47, -0.5, 32.84], [-2.41, -4.09, 46.65], [-4.78, -5.96, 46.42], [-4.99, -3.14, 45.77], [-7.43, -5.05, 45.77], [-3.58, -5.02, 44.02], [-5.99, -6.92, 44.02], [-3.83, -2.23, 43.21], [-6.21, -4.1, 43.15], [-2.41, -4.1, 41.42], [-4.78, -5.97, 41.39], [-5.02, -3.16, 40.54], [-7.4, -5.04, 40.54], [-3.6, -5.04, 38.85], [-5.97, -6.9, 38.85], [-3.83, -2.23, 37.99], [-6.21, -4.1, 37.97], [-2.42, -4.14, 36.11], [-4.76, -5.98, 36.1], [-5.06, -3.25, 35.28], [-7.33, -5.05, 35.22], [-3.6, -5.11, 33.45], [-5.84, -6.9, 33.4], [-3.87, -2.26, 32.9], [-6.19, -4.11, 32.57], [-7.16, -7.83, 46.65], [-9.54, -9.7, 46.42], [-2.14, -6.88, 45.77], [-4.58, -8.78, 45.77], [-8.33, -8.75, 44.02], [-3.14, -10.65, 44.02], [-8.59, -5.97, 43.21], [-3.36, -7.83, 43.15], [-7.16, -7.84, 41.42], [-9.54, -9.7, 41.39], [-2.17, -6.9, 40.54], [-4.55, -8.77, 40.54], [-8.35, -8.77, 38.85], [-3.12, -10.63, 38.85], [-8.59, -5.97, 37.99], [-3.36, -7.84, 37.97], [-7.13, -7.78, 36.11], [-9.51, -9.63, 36.18], [-2.17, -6.9, 35.31], [-4.52, -8.71, 35.29], [-8.31, -8.7, 33.55], [-3.09, -10.47, 33.61], [-8.55, -5.99, 32.8], [-3.2, -7.86, 32.26], [-4.31, -11.56, 46.65], [-6.69, -13.44, 46.42], [-6.89, -10.61, 45.77], [-9.33, -12.52, 45.77], [-5.48, -12.49, 44.02], [-7.9, -14.39, 44.02], [-5.74, -9.7, 43.21], [-8.11, -11.57, 43.15], [-4.31, -11.57, 41.42], [-6.69, -13.44, 41.39], [-6.92, -10.63, 40.54], [-9.3, -12.51, 40.54], [-5.5, -12.51, 38.85], [-7.87, -14.37, 38.85], [-5.73, -9.7, 37.99], [-8.11, -11.57, 37.97], [-4.29, -11.55, 36.12], [-6.71, -13.44, 36.24], [-6.86, -10.55, 35.37], [-9.23, -12.41, 35.51], [-5.61, -12.53, 33.71], [-7.89, -14.36, 33.66], [-5.67, -9.68, 32.76], [-8.2, -11.42, 32.89]], "largest_force_eV_per_A": 0.069}, "notes_on_the_results": {"warnings": ["Bi₂Ti₄O₁₁'s bare levels, and so the dipole, are those of its partly filled plane, and may be far from a real surface's. So may the line-up, where the crystals hardly bond.", "The Fermi level has reached r²SCAN's own conduction band, whose carriers hold it back, so the barriers are less sure. The edges are read just behind the relaxed atoms.", "The crystals have begun to react or mix, and the values include that. These atoms have lost at least half of their shortest bonds to their own crystal, and are bonded to the other: 1 O of Bi₂Ti₄O₁₁ (from Bi to Sn)."]}, "run_times": ["structure search with the learned potential PET-MAD and D3 (300 atoms): 1,114 s on 16 vCPUs (AMD EPYC).", "r²SCAN+rVV10 potentials and edges of a bulk crystal in our DFT code (34 atoms): 15 s on 16 vCPUs (AMD EPYC).", "HSE06 band edges of a bulk crystal in our DFT code (34 atoms): 14 s on 60 vCPUs (AMD EPYC).", "r²SCAN+rVV10 relaxation of a slab in our DFT code, 3 runs (96 to 300 atoms): 164 to 2,396 s each on 16 vCPUs (Intel Xeon).", "r²SCAN+rVV10 single point of a slab in our DFT code (300 atoms): 509 s on 60 vCPUs (AMD EPYC).", "r²SCAN+rVV10 single point of a slab in our DFT code, 2 runs (96 to 204 atoms): 327 to 352 s each on 16 vCPUs (Intel Xeon)."]}